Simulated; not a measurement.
{"material": "amorphous Al₇₃Si₂₀Ti₇ oxide", "family": "silicate, aluminate and oxynitride glasses", "design": {"Al": 73, "Mg": 0, "Sr": 0, "La": 0, "Y": 0, "Sc": 0, "Ta": 0, "Ti": 7, "nitrogen": 0}, "nominal_atomic_percent": {"Al": 27.7, "Si": 7.59, "Ti": 2.66, "O": 62.05}, "method": "One small cell of this glass, which a learned potential quenched from the melt. r²SCAN in the DFT code relaxed the atoms without spin, in a cell whose volume the potential had set, and HSE06 was run on the result. A gap lies between a cell's highest filled and lowest empty levels at Γ, so tail and defect states count. The formation energy is from the elements' crystals and O₂ and N₂ molecules, with no correction. The quench is many orders of magnitude faster than any real melt's, and the glass has no hydrogen or pores, so a deposited film may be denser or lighter. This composition may crystallise or unmix when it is really melted.", "check_against_measurements": "None of these values has been checked against measurements.", "atoms_in_the_cell": {"Al": 22, "O": 49, "Si": 6, "Ti": 2}, "shows_crystalline_order": false, "formation_energy_ev_per_atom": -3.075, "r2scan_gap_ev": 2.67, "hse06_gap_ev": 3.954, "relaxation": {"converged": true, "steps": 5, "energy_change_ev": -0.087, "largest_force_left_ev_per_angstrom": 0.043}, "structure_from_the_learned_potential": {"cubic_cell_side_angstrom": 9.862, "positions_angstrom": {"Al": [[4.896, 1.28, 2.862], [4.074, 7.867, 4.0], [8.859, 3.457, 8.788], [2.136, 3.572, 6.571], [2.503, 3.302, 2.69], [8.496, 8.618, 1.718], [5.09, 2.73, 5.141], [3.403, 4.643, 9.501], [9.071, 3.75, 3.452], [1.843, 2.27, 0.215], [7.0, 5.063, 5.657], [9.851, 1.248, 6.532], [5.008, 5.031, 3.095], [9.83, 5.519, 6.025], [0.251, 0.874, 2.361], [9.129, 0.737, 9.102], [6.171, 9.036, 9.053], [3.46, 7.397, 9.252], [0.898, 5.548, 8.682], [1.782, 5.562, 3.993], [7.669, 0.79, 4.023], [7.199, 0.877, 6.925]], "O": [[5.136, 0.39, 8.364], [2.202, 4.292, 8.208], [1.687, 5.039, 5.685], [7.157, 6.804, 5.554], [9.018, 6.999, 1.565], [0.943, 4.108, 3.259], [2.261, 6.213, 9.737], [4.62, 8.334, 0.365], [1.282, 8.844, 5.726], [2.689, 3.664, 0.928], [0.169, 2.273, 9.586], [1.723, 1.683, 1.952], [9.55, 4.632, 7.546], [6.01, 2.156, 6.615], [7.339, 9.233, 2.967], [5.498, 4.228, 1.652], [3.805, 2.415, 3.625], [0.215, 6.677, 4.551], [6.427, 9.379, 6.037], [7.37, 3.113, 9.761], [5.545, 1.602, 1.274], [2.375, 7.429, 3.769], [7.146, 5.911, 9.848], [2.808, 1.639, 8.777], [6.156, 7.543, 7.904], [9.554, 4.92, 0.036], [4.601, 5.943, 8.994], [1.167, 2.291, 5.981], [8.502, 0.718, 5.557], [8.649, 2.006, 7.653], [4.821, 3.352, 9.224], [9.365, 0.083, 0.926], [6.142, 1.649, 4.053], [6.58, 4.962, 7.373], [3.27, 4.933, 3.277], [8.589, 4.493, 5.05], [7.633, 9.85, 8.477], [7.032, 8.504, 0.66], [0.383, 9.785, 7.836], [8.907, 1.918, 3.194], [4.477, 9.386, 3.064], [8.155, 4.628, 2.256], [2.678, 8.361, 8.047], [0.295, 9.155, 3.245], [3.763, 2.953, 6.351], [0.517, 6.97, 7.478], [5.165, 6.861, 2.904], [5.712, 4.387, 4.626], [4.617, 7.562, 5.596]], "Si": [[6.197, 5.957, 8.551], [8.439, 5.61, 1.023], [0.949, 8.118, 4.309], [6.112, 7.843, 6.177], [5.927, 3.063, 0.606], [1.252, 8.452, 7.338]], "Ti": [[4.408, 1.955, 7.959], [5.678, 8.389, 1.914]]}}, "structure_relaxed_by_dft": {"cubic_cell_side_angstrom": 9.862, "positions_angstrom": {"Al": [[4.905, 1.294, 2.872], [4.068, 7.883, 4.018], [8.86, 3.456, 8.8], [2.137, 3.549, 6.567], [2.507, 3.3, 2.682], [8.479, 8.627, 1.718], [5.103, 2.726, 5.166], [3.394, 4.636, 9.485], [9.073, 3.757, 3.451], [1.857, 2.265, 0.213], [7.0, 5.066, 5.658], [9.843, 1.265, 6.533], [5.019, 5.022, 3.096], [9.84, 5.522, 6.035], [0.249, 0.887, 2.347], [9.133, 0.744, 9.096], [6.181, 9.041, 9.041], [3.443, 7.393, 9.241], [0.895, 5.543, 8.674], [1.783, 5.561, 3.988], [7.676, 0.782, 4.027], [7.195, 0.882, 6.931]], "O": [[5.153, 0.403, 8.369], [2.188, 4.29, 8.202], [1.685, 5.026, 5.674], [7.149, 6.806, 5.543], [9.016, 7.015, 1.556], [0.943, 4.118, 3.234], [2.254, 6.211, 9.738], [4.608, 8.329, 0.358], [1.291, 8.839, 5.717], [2.701, 3.659, 0.924], [0.175, 2.271, 9.609], [1.735, 1.673, 1.952], [9.557, 4.625, 7.548], [6.024, 2.17, 6.622], [7.335, 9.227, 2.971], [5.494, 4.208, 1.66], [3.812, 2.427, 3.621], [0.227, 6.676, 4.535], [6.406, 9.384, 6.044], [7.38, 3.09, 9.789], [5.538, 1.595, 1.281], [2.376, 7.445, 3.755], [7.138, 5.912, 0.004], [2.797, 1.646, 8.754], [6.153, 7.541, 7.904], [9.557, 4.922, 0.047], [4.594, 5.935, 8.986], [1.153, 2.292, 5.959], [8.503, 0.709, 5.563], [8.649, 1.997, 7.672], [4.827, 3.344, 9.217], [9.36, 0.078, 0.924], [6.152, 1.651, 4.057], [6.598, 4.97, 7.381], [3.275, 4.943, 3.274], [8.596, 4.492, 5.062], [7.652, 9.826, 8.468], [7.001, 8.518, 0.675], [0.396, 9.794, 7.824], [8.912, 1.921, 3.195], [4.506, 9.384, 3.074], [8.147, 4.65, 2.277], [2.674, 8.366, 8.038], [0.285, 9.168, 3.259], [3.762, 2.925, 6.358], [0.523, 6.967, 7.459], [5.159, 6.87, 2.906], [5.716, 4.388, 4.627], [4.611, 7.557, 5.601]], "Si": [[6.195, 5.958, 8.554], [8.445, 5.61, 1.026], [0.943, 8.124, 4.304], [6.105, 7.852, 6.178], [5.923, 3.048, 0.608], [1.247, 8.455, 7.328]], "Ti": [[4.399, 1.948, 7.963], [5.647, 8.375, 1.904]]}}, "run_times": ["a learned potential's quench at 7 K/ps in LAMMPS, 4 melts to a run, 4 runs (398 to 403 atoms): 3,760 to 4,014 s each on 4 vCPUs (AMD EPYC, Intel Xeon).", "a learned potential's quench of 6 small cells in LAMMPS (79 atoms): 216 s on 4 vCPUs (Intel Xeon).", "r²SCAN relaxation, 6 runs (79 atoms): 18 to 37 s each on 16 vCPUs (AMD EPYC).", "r²SCAN single point, 6 runs (79 atoms): 6 to 11 s each on 16 vCPUs (AMD EPYC, Intel Xeon).", "HSE06 single point, 6 runs (79 atoms): 13 to 31 s each on 16 vCPUs (AMD EPYC, Intel Xeon)."]}